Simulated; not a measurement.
{"reaction": "ReCl5 + SiH2Cl2 → ReHCl4 + SiHCl3", "what": "Exchange of ligands in the gas: Cl on Re changes places with H on the Si of SiH2Cl2.", "about": "One reaction of two uncharged molecules in the gas. The first is a precursor for atomic layer or chemical vapour deposition, a fragment of one or the product of its earlier exchanges, and the other a co-reactant, etchant, by-product or radical that it may meet. Such reactions run where doses overlap, and are only analogues of those on a surface. The reaction was listed by rule, so the same pair may react faster in another way, and its molecules may never have been made. Each is taken as a monomer, though some, such as BH3 and many of Al's, dimerise. Formulas show which atoms are joined, and no multiple bonds.", "method": {"program": "PySCF 2.15.1, in Gaussian basis sets with density fitting. Elements beyond Kr have scalar-relativistic core potentials, and lighter ones no relativity.", "search": "The learned potential OrbMol-v2 searched each molecule's shapes, conformers and spins. It sought the path from random guesses with the bonds half made, and by drawing the free molecules together, and followed each saddle down on both sides. Isomers of one complex are taken to interconvert freely.", "structures": "The lowest few forms of each molecule and the lowest path's saddles were relaxed in ωB97X-D3(BJ), in def2-TZVP with def2-SVP on C and H. So were that path's intermediates, and the reactants' complex and the deepest one where the potential binds them by over 34 kJ/mol, in one whole spin. That functional also gave the harmonic vibrations (by finite differences), the dipoles, the Mayer bond orders and the Hirshfeld charges, whose free atoms are spherical, spin-restricted Hartree–Fock ones.", "energies": "Single points on those structures in def2-TZVPD, with no counterpoise correction. ωB97M-V is the main method, and each molecule has the spin that is lowest in it. Open shells are unrestricted, and so is a singlet saddle, pair's complex or molecule with a partly filled d shell, where ωB97X-D3(BJ) finds that lower. Those states were tested for stability only in that functional, from which the others start. The d⁰ molecules of Cr, Ru and Os were tested too, unless a doubt says otherwise, but are taken as open shells only where all four functionals prefer that by 8 kJ/mol or more, since exact exchange favours it. Other singlet molecules are restricted and untested. r²SCAN has no exact exchange, and usually puts barriers too low. Spin–orbit coupling is left out, but for the levels of free O, OH and halogen atoms, which are from separate first-order PBE0 runs in our DFT code.", "CCSD(T)": "On restricted Hartree–Fock orbitals with a frozen core, in def2-TZVPP, plus MP2's change on going to def2-QZVPP. It isn't extrapolated to a complete basis. Transition metals' outer s and p shells, and the d shells of Ga to Br and In to I, are correlated in these valence bases with no counterpoise correction, which overbinds their saddles and complexes (by up to 26 kJ/mol, or 39%, in a few tests in MP2).", "thermal_terms": "Ideal gases at 1 bar, of rigid rotors with unscaled harmonic vibrations, each in one conformer. The entropy of modes under about 100 cm⁻¹ is damped by Grimme's formula. All the methods share these terms.", "rates": "Transition-state theory from the free reactants over each saddle, with Eckart's tunnelling. That is in series with their meeting, as hard spheres 5 Å across, and with the products' parting, by detailed balance with such a meeting (or for a single product, with its falling apart at kT/h). They're forward rates, in the limit of high pressure, with any complex in a steady state. An error of 10 kJ/mol changes one eightfold at 300 °C. The shared entropies' error can be tenfold too, and isn't in the spread."}, "known_errors": ["Against measurements on small molecules, ωB97M-V missed three of our five marks. Its reaction enthalpies are off by 7 kJ/mol on average (8%) in 27 cases with no transition metal, which passed, and by 20 (24%) in 14 with one, which missed. Its 16 rates of abstraction are off threefold on average, which passed. Its 12 other rates are off twentyfold, and their changes between like cases by 106%, which missed. The worst are its only two of transition metals: Ti(NMe2)4 with NH3 is ten million times too slow, for no known reason, and Fe(CO)4 with H2, which changes spin, 20,000 times too fast. Its 20 activation energies are off by 7 kJ/mol (42%), which missed. In that order CCSD(T), which lacks that Ti case, is off by 6%, 16%, elevenfold, eightfold and 21%. Four more cases have no calculated rate. Nearly all the rates are of silanes and germanes, and none is of Mo, W, Ru, Rh or Ir, nor of an exchange between centres, a silylation, an addition to an oxo or a transfer of O.", "In 47 random cases with a rate, most of them small, a separate search from other random starts gave one over ten times higher in 1 (2%), by 300,000 times, and over ten times lower in 2.", "DFT refines only the potential's lowest saddle for a stage, unless that fails. "], "molecules": {"ReCl5": {"spin": "triplet", "other_spins_over_it_kJ_mol": {"singlet, as one determinant that mixes spins (⟨S²⟩ is 1.00 in ωB97M-V), so the pure spin's gap can be twice this": {"ωB97M-V": 32.3, "PW6B95-D3(BJ)": 27.5, "PBE0-D3(BJ)": 29.9, "r²SCAN-D4": 32.7}}, "reacting_bonds": ["Re–Cl 2.29 Å, order 1.04"], "charges_e": ["Re +0.46"], "dipole_D": 0.01, "symmetry_number": 6}, "SiH2Cl2": {"spin": "singlet", "reacting_bonds": ["Si–H 1.47 Å, order 0.94"], "charges_e": ["Si +0.35"], "dipole_D": 1.23, "symmetry_number": 2}, "ReHCl4": {"spin": "triplet", "other_spins_over_it_kJ_mol": {"singlet, as one determinant that mixes spins (⟨S²⟩ is 1.00 in ωB97M-V), so the pure spin's gap can be twice this": {"ωB97M-V": 31.5, "PW6B95-D3(BJ)": 27.7, "PBE0-D3(BJ)": 29.8, "r²SCAN-D4": 33.3}}, "reacting_bonds": ["Re–H 1.63 Å, order 0.94"], "charges_e": ["Re +0.43"], "dipole_D": 0.05, "symmetry_number": 2}, "SiHCl3": {"spin": "singlet", "reacting_bonds": ["Si–Cl 2.03 Å, order 1.22"], "charges_e": ["Si +0.35"], "dipole_D": 0.83, "symmetry_number": 3}}, "reaction_enthalpy_at_298_K_kJ_mol": {"ωB97M-V": -40.2, "PW6B95-D3(BJ)": -28.4, "PBE0-D3(BJ)": -31.3, "r²SCAN-D4": -26.6, "CCSD(T)": -32.1, "range": "13.6 kJ/mol, 43% of their mean size", "signs": "agree"}, "of_which_zero_point_kJ_mol": 0.0, "reaction_entropy_at_298_K_J_mol_K": 13.8, "ωB97M-V_reaction_free_energy_at_1_bar_kJ_mol": {"100 °C": -45.3, "200 °C": -46.6, "300 °C": -47.9, "400 °C": -49.2}, "paths": [{"whole_spin": "triplet", "tries": 192, "path": "The lowest found. A lower one may exist.", "stages": [{"saddle_between": "the reactants' complex and the products' complex, by descents in DFT", "imaginary_mode_cm-1": "95i", "enthalpy_over_the_free_reactants_at_298_K_kJ_mol": {"ωB97M-V": 50.7, "PW6B95-D3(BJ)": 48.3, "PBE0-D3(BJ)": 47.9, "r²SCAN-D4": 53.7, "range": "5.8 kJ/mol, 12% of their mean size", "signs": "agree"}, "of_which_zero_point_kJ_mol": 3.0, "entropy_at_298_K_J_mol_K": -171.7, "parting": ["Re–Cl 2.46 Å, order 0.56", "Si–H 1.82 Å, order 0.29"], "forming": ["Re–H 1.70 Å, order 0.61", "Si–Cl 2.27 Å, order 0.75"], "other_bonds_between_the_two": ["Re–Si 3.00 Å, order 0.21", "Cl–Si 2.98 Å, order 0.15"], "charge_on_the_first_reactants_atoms_e": -0.03, "spin_on_them": 2.0, "structure_Å": "Re 0.00 0.00 0.00; Cl -0.48 1.06 2.01; Cl 0.69 -1.85 1.47; Cl 2.18 0.51 0.04; Cl 0.26 -1.31 -1.86; Cl -1.31 1.40 -1.07; Cl -1.95 -3.58 1.19; Si -1.53 -1.73 1.91; H -1.29 -1.09 0.22; H -1.28 -1.70 3.35; Cl -3.30 -0.71 1.71"}], "lowest_complexes_found": [{"what": "the products' complex", "enthalpy_over_the_free_reactants_at_298_K_kJ_mol": {"ωB97M-V": -49.0, "PW6B95-D3(BJ)": -39.9, "PBE0-D3(BJ)": -40.9, "r²SCAN-D4": -30.2, "range": "18.8 kJ/mol, 47% of their mean size", "signs": "agree"}, "entropy_at_298_K_J_mol_K": -151.4, "parting": ["Re–Cl 2.72 Å, order 0.33", "Si–H 3.72 Å, order 0.00"], "forming": ["Re–H 1.63 Å, order 0.92", "Si–Cl 2.08 Å, order 0.99"], "charge_on_the_first_reactants_atoms_e": -0.12, "spin_on_them": 2.01}, {"what": "the reactants' complex", "enthalpy_over_the_free_reactants_at_298_K_kJ_mol": {"ωB97M-V": -10.0, "PW6B95-D3(BJ)": -12.8, "PBE0-D3(BJ)": -11.2, "r²SCAN-D4": -7.2, "range": "5.6 kJ/mol, 54% of their mean size", "signs": "agree"}, "entropy_at_298_K_J_mol_K": -136.1, "parting": ["Re–Cl 2.30 Å, order 1.00", "Si–H 1.47 Å, order 0.93"], "forming": ["Re–H 3.49 Å, order 0.00", "Si–Cl 3.46 Å, order 0.04"], "charge_on_the_first_reactants_atoms_e": 0.08, "spin_on_them": 1.99}]}], "rates": {"°C": [100, 200, 300, 400], "log10_rate_constant_cm3_per_molecule_and_s": {"ωB97M-V": [-22.6, -21.0, -19.9, -19.2], "PW6B95-D3(BJ)": [-22.2, -20.7, -19.7, -19.0], "PBE0-D3(BJ)": [-22.2, -20.7, -19.7, -19.0], "r²SCAN-D4": [-23.0, -21.3, -20.2, -19.4], "range": [0.8, 0.6, 0.5, 0.4]}, "ωB97M-V_log10_chance_per_collision": [-13.0, -11.4, -10.4, -9.7], "ωB97M-V_limited_at_300_°C_by": "a saddle", "ωB97M-V_tunnelling_factor_at_the_highest_saddle": [1.0, 1.0, 1.0, 1.0]}, "doubts": ["An open 5d shell has strong spin–orbit coupling, which is left out, and can move these energies by tens of kJ/mol."], "run_times": ["search over shapes, conformers and spins, with the learned potential OrbMol-v2, 4 runs (5 to 6 atoms): 13 to 32 s each on 4 vCPUs (AMD EPYC, Intel Xeon).", "ωB97X-D3(BJ) relaxations and vibrations, and single points in four functionals, in PySCF, 2 runs (6 atoms): 3,505 to 4,459 s each on 16 vCPUs (AMD EPYC).", "ωB97X-D3(BJ) relaxations and vibrations, and single points in four functionals, in PySCF (5 atoms): 66 s on 4 vCPUs (AMD EPYC).", "ωB97X-D3(BJ) relaxations and vibrations, and single points in four functionals, in PySCF (5 atoms): 83 s on 8 vCPUs (Intel Xeon).", "search for a reaction's path, with the learned potential OrbMol-v2, 2 runs (11 atoms): 271 to 469 s each on 16 vCPUs (AMD EPYC).", "ωB97X-D3(BJ) saddle search and vibrations, and single points in four functionals, in PySCF (11 atoms): 6,867 s on 16 vCPUs (AMD EPYC).", "ωB97X-D3(BJ) relaxation of a complex, its vibrations, and single points in four functionals, in PySCF, 2 runs (11 atoms): 2,930 to 4,900 s each on 16 vCPUs (AMD EPYC).", "CCSD(T) in a triple-zeta basis, and MP2 in that and a quadruple-zeta one, in PySCF, 2 runs (6 atoms): 1,602 to 4,475 s each on 16 vCPUs (AMD EPYC).", "CCSD(T) in a triple-zeta basis, and MP2 in that and a quadruple-zeta one, in PySCF, 2 runs (5 atoms): 63 to 143 s each on 4 vCPUs (AMD EPYC)."]}